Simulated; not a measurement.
{"material": "P4/mcc NbTe₄(100) on F-43m ErAuSn(110)", "family": "metals on semiconductors and insulators", "design": {"substrate": "ErAuSn", "film": "NbTe4", "fit": 1}, "method": "One abrupt interface between two stoichiometric slabs in vacuum, at 0 K, with the film strained to the substrate. Indices are on the axes of each space group's standard setting. Each crystal was relaxed beforehand in r²SCAN+rVV10 in VASP. The learned potential PET-MAD ranked its faces and endings, and with D3 chose the arrangement, and but for magnetic metals and some other magnets set the film's thinning and inner displacements and each slab's far face, which DFT holds as they are. r²SCAN+rVV10 in our DFT code (PAW, 480 eV, dipole correction) relaxed up to 6 Å on each side of the interface, and the same atoms of each slab alone, for up to three pairs of endings. The values are those of the pair with the highest work of separation less the cost of its two cuts, which is the potential's less what the bare slabs gain in DFT. Band edges are those of the unstrained bulk crystals in HSE06, plus any spin–orbit shift from r²SCAN in VASP, lined up by the atoms' potentials in each slab's middle, and followed to the interface along any field there.", "check_against_measurements": {"summary": "The barriers were compared with published measurements on 249 pairs, whatever face was measured and with a pair's two barriers related by its measured gap, and were 0.45 eV off for electrons and 0.53 for holes (root mean square), with the largest misses on wide gaps. Their differences between two substrates under one metal beat predicting none, though for electrons only narrowly without the gaps of over 5 eV, but those between two metals on one substrate didn't: they were 0.44 eV off against 0.38, though 70% of those measured at 0.2 eV or more had the right sign. The works were compared with those of 62 pairs, mostly from liquid drops on ceramics or glass and then raised by 28% (the median by which the solid metals' calculated surface energies exceed their liquids' measured surface tensions), and were 0.76 J/m² too high on average, most of all on nitrides, SiC and diamond, and their differences were worse than predicting none (1.04 against 0.54 J/m²). The dipole is unchecked. Where two metals' barriers were calculated to differ by 0.65 eV or more, the measured difference was typically a third of that, so a ranking of metals is the calculation's, and may not hold in real contacts. The 25 electron barriers that were calculated at 0.6 eV or less, with 1.5 eV or more for holes, were 0.5 eV too low on average. About a fifth of the library was added after this comparison: most of its magnets, ordered alloys and semimetals, every crystal of over 24 atoms, and those with Pr, Nd or a noble gas. Eleven electron barriers with those metals, seven of them Cr's, were then 0.77 eV off, or 0.43 without Cr on BN, which was 2.2 eV too low. Three more were stopped unfinished.", "properties": {"electron barrier": {"bar": "missed, with an error in a change of substrate of 0.63 eV, against a bar of 0.40 and 1.31 for predicting no change", "least_change_taken_as_resolved": "0.65 eV"}, "hole barrier": {"bar": "missed, with an error in a change of substrate of 0.80 eV, against a bar of 0.40 and 1.71 for predicting no change", "least_change_taken_as_resolved": "0.8 eV"}}, "failed": {"a barrier's change between two metals on one substrate": "an error of 0.44 eV, against a bar of 0.40 and 0.38 for predicting no change", "work of separation": "an error in a change of 1.04 J/m², against a bar of 0.45 and 0.54 for predicting no change"}}, "known_limit": "Against measurements of liquid metals on crystals with a gap, this method's works of separation did worse than predicting no change. They are those of ideal, clean faces, and can be many times the measured ones, above all on diamond, SiC and nitrides. Where our DFT code holds a lanthanide's 4f shell in the core, it uses pslibrary's PAW files with an added f projector. That projector was set by agreement with VASP, so a repeat in VASP isn't wholly independent.", "warnings": ["The 4f electrons of Er are held in the core, as for a trivalent atom, by pslibrary's PAW files with an added f projector that was set by agreement with VASP.", "Nothing tests how far the two crystals would react in time, or whether this interface could be grown. Other faces, endings or oxygen contents can give very different values."], "caution": "Some of these results are doubtful; see the notes after them.", "substrate": {"formula": "ErAuSn", "space_group": "F-43m", "lattice_lengths_A": [6.618, 6.618, 6.618], "face": "(110)", "cells_in_the_ending": 1, "outer_planes_before_relaxing": "ErAuSn, ErAuSn at 2.3 Å", "on_the_relaxed_bare_face": "each element's outermost atom lies at a depth of 0.0 Å for Sn, 0.2 Å for Er and 0.3 Å for Au", "hse06_gap_eV": 0.03, "r2scan_rvv10_gap_without_spin_orbit_coupling_eV": 0.1, "spin_orbit_coupling_included": true, "bare_ionisation_energy_eV": 3.97, "bare_electron_affinity_eV": 3.94}, "film": {"formula": "NbTe4", "space_group": "P4/mcc", "lattice_lengths_A": [6.55, 6.55, 6.895], "face": "(100)", "cells_in_the_ending": 1, "outer_planes_before_relaxing": "Te₂, Te₂ at 1.2 Å, Nb₂ at 2.1 Å", "on_the_relaxed_bare_face": "each element's outermost atom lies at a depth of 0.0 Å for Te and 2.2 Å for Nb", "note": "The lattice lengths are the unstrained crystal's, and the bare levels the strained film's.", "bare_work_function_eV": 4.81}, "fit": "2 cells of NbTe₄(100) on 3 of ErAuSn(110), with [010] along [001], in 92.9 Å² and 130 atoms; the film is strained by +1.8% and +1.0% in the plane and −0.2% along its normal", "values": {"electron_barrier_eV": 0.15, "hole_barrier_eV": -0.13, "work_of_separation_J_per_m2": 1.28, "shortest_distance_across_A": 2.85, "interface_dipole_eV": 0.71}, "standard_errors": {"electron_barrier_eV": 0.2, "hole_barrier_eV": 0.2, "interface_dipole_eV": 0.2}, "definitions": {"electron_barrier_eV": "The substrate's conduction edge less the Fermi level.", "hole_barrier_eV": "The Fermi level less the substrate's valence edge.", "work_of_separation_J_per_m2": "The energy to part the interface into two relaxed slabs, with the film still strained.", "shortest_distance_across_A": "The shortest distance between an atom of the substrate and one of the film.", "interface_dipole_eV": "How far joining raises the film's levels against the substrate's, from where a common vacuum level puts them.", "standard_errors": "Rough allowances for tied endings, a field in a slab, charge in r²SCAN's bands or a semimetal's gap on the k-mesh. They aren't statistical, and leave out the method's own error."}, "search": ["the learned potential PET-MAD, with D3's dispersion, relaxed 32 placings, and has a work of separation of 1.24 J/m² for this one", "ErAuSn ends, before relaxing and in one cell of its face, in ErAuSn, ErAuSn at 2.3 Å", "NbTe₄ ends, before relaxing and in one cell of its face, in Te₂, Te₂ at 1.2 Å, Nb₂ at 2.1 Å", "the potential has no spin, and was given Y in place of Er"], "other_endings": [], "bonding": "shortest distance across 2.85 Å (Te–Sn, the film's atom first); contacts within 1.17 times their covalent radii and 0.7 Å of both atoms' shortest: Te–Sn 1.1 per nm² at 2.85 Å, Te–Er 5.4 per nm² at 2.86–3.14 Å, Te–Au 4.3 per nm² at 2.91–2.97 Å", "structure": {"cell_A": [[0.0, 6.618, 0.0], [-14.038, 0.0, 0.0], [0.0, 0.0, 48.0]], "symbols": "Er Au Sn Er Au Sn Er Au Sn Er Au Sn Er Au Sn Er Au Sn Er Au Sn Er Au Sn Er Au Sn Er Au Sn Er Au Sn Er Au Sn Er Au Sn Er Au Sn Er Au Sn Er Au Sn Er Au Sn Er Au Sn Er Au Sn Er Au Sn Er Au Sn Er Au Sn Er Au Sn Er Au Sn Er Au Sn Er Au Sn Er Au Sn Er Au Sn Er Au Sn Er Au Sn Te Te Te Te Nb Nb Te Te Te Te Te Te Te Te Nb Nb Te Te Te Te Te Te Te Te Nb Nb Te Te Te Te Te Te Te Te Nb Nb Te Te Te Te", "substrate_atoms": 90, "positions_from_the_learned_potential_A": [[-7.02, 3.33, 7.04], [-9.36, 1.53, 7.01], [-7.02, 6.57, 6.83], [-9.36, 0.03, 9.37], [-7.02, 4.99, 9.4], [-9.36, 3.33, 9.37], [-7.02, 3.31, 11.77], [-9.36, 1.65, 11.77], [-7.02, 0.0, 11.77], [-9.36, 0.0, 14.11], [-7.02, 4.96, 14.11], [-9.36, 3.31, 14.11], [-7.02, 3.31, 16.44], [-9.36, 1.65, 16.44], [-7.02, 0.0, 16.44], [-9.36, 0.0, 18.78], [-7.02, 4.96, 18.78], [-9.36, 3.31, 18.78], [-7.02, 3.31, 21.12], [-9.36, 1.65, 21.12], [-7.02, 0.0, 21.12], [-9.36, 0.0, 23.46], [-7.02, 4.96, 23.46], [-9.36, 3.31, 23.46], [-7.02, 3.48, 26.03], [-9.33, 1.67, 25.85], [-7.02, 0.09, 25.68], [-8.9, 6.38, 28.13], [-7.02, 4.11, 28.93], [-9.53, 3.1, 28.3], [-2.34, 3.33, 7.04], [-4.68, 1.53, 7.01], [-2.34, 6.57, 6.83], [-4.68, 0.03, 9.37], [-2.34, 4.99, 9.4], [-4.68, 3.33, 9.37], [-2.34, 3.31, 11.77], [-4.68, 1.65, 11.77], [-2.34, 0.0, 11.77], [-4.68, 0.0, 14.11], [-2.34, 4.96, 14.11], [-4.68, 3.31, 14.11], [-2.34, 3.31, 16.44], [-4.68, 1.65, 16.44], [-2.34, 0.0, 16.44], [-4.68, 0.0, 18.78], [-2.34, 4.96, 18.78], [-4.68, 3.31, 18.78], [-2.34, 3.31, 21.12], [-4.68, 1.65, 21.12], [-2.34, 0.0, 21.12], [-4.68, 0.0, 23.46], [-2.34, 4.96, 23.46], [-4.68, 3.31, 23.46], [-2.35, 3.3, 25.8], [-4.71, 1.67, 25.85], [-2.38, 0.01, 25.85], [-5.15, 6.38, 28.13], [-2.45, 4.92, 28.1], [-4.51, 3.1, 28.3], [-11.7, 3.33, 7.04], [-0.0, 1.53, 7.01], [-11.7, 6.57, 6.83], [-14.04, 0.03, 9.37], [-11.7, 4.99, 9.4], [-0.0, 3.33, 9.37], [-11.7, 3.31, 11.77], [0.0, 1.65, 11.77], [-11.7, 0.0, 11.77], [-14.04, 0.0, 14.11], [-11.7, 4.96, 14.11], [-14.04, 3.31, 14.11], [-11.7, 3.31, 16.44], [-14.04, 1.65, 16.44], [-11.7, 0.0, 16.44], [-14.04, 0.0, 18.78], [-11.7, 4.96, 18.78], [-14.04, 3.31, 18.78], [-11.7, 3.31, 21.12], [-14.04, 1.65, 21.12], [-11.7, 0.0, 21.12], [-14.04, 0.0, 23.46], [-11.7, 4.96, 23.46], [-14.04, 3.31, 23.46], [-11.68, 3.3, 25.81], [-14.04, 1.62, 25.88], [-11.66, 0.01, 25.85], [-0.0, 6.57, 28.25], [-11.59, 4.92, 28.11], [-14.04, 3.44, 28.14], [-7.03, 0.27, 41.16], [-3.52, 1.52, 41.17], [-7.03, 2.96, 40.09], [-3.52, 5.45, 40.09], [-1.76, 0.89, 38.97], [-5.28, 0.9, 38.97], [-7.03, 5.36, 38.12], [-3.52, 3.04, 38.12], [-7.03, 1.93, 36.88], [-3.53, 6.48, 36.88], [-7.02, 6.57, 34.59], [-3.6, 1.83, 34.71], [-7.02, 2.78, 33.38], [-3.51, 5.31, 33.57], [-1.98, 0.93, 32.59], [-5.08, 0.75, 32.49], [-7.02, 5.21, 31.62], [-3.64, 3.02, 31.55], [-7.02, 1.39, 30.17], [-3.22, 0.02, 30.29], [-0.01, 0.27, 41.16], [-10.54, 1.52, 41.17], [-0.01, 2.96, 40.09], [-10.54, 5.45, 40.09], [-8.78, 0.89, 38.97], [-12.29, 0.9, 38.97], [-0.01, 5.36, 38.12], [-10.54, 3.04, 38.12], [-0.02, 1.93, 36.88], [-10.55, 6.48, 36.88], [-0.0, 0.1, 34.66], [-10.44, 1.83, 34.71], [-0.0, 2.99, 33.59], [-10.53, 5.3, 33.56], [-8.96, 0.75, 32.5], [-12.06, 0.93, 32.59], [-0.0, 5.48, 31.75], [-10.4, 3.02, 31.55], [-0.0, 1.87, 30.52], [-10.81, 0.03, 30.29]], "relaxed_positions_A": [[-7.02, 3.33, 7.04], [-9.36, 1.53, 7.01], [-7.02, 6.57, 6.83], [-9.36, 0.03, 9.37], [-7.02, 4.99, 9.4], [-9.36, 3.33, 9.37], [-7.02, 3.31, 11.77], [-9.36, 1.65, 11.77], [-7.02, 0.0, 11.77], [-9.36, 0.0, 14.11], [-7.02, 4.96, 14.11], [-9.36, 3.31, 14.11], [-7.02, 3.31, 16.44], [-9.36, 1.65, 16.44], [-7.02, 0.0, 16.44], [-9.36, 0.0, 18.78], [-7.02, 4.96, 18.78], [-9.36, 3.31, 18.78], [-7.02, 3.31, 21.12], [-9.36, 1.65, 21.12], [-7.02, 0.0, 21.12], [-9.36, 0.0, 23.46], [-7.02, 4.96, 23.46], [-9.36, 3.31, 23.46], [-7.02, 3.45, 25.99], [-9.33, 1.68, 25.81], [-7.02, 0.09, 25.65], [-8.88, 6.4, 28.08], [-7.02, 4.11, 28.83], [-9.55, 3.14, 28.24], [-2.34, 3.33, 7.04], [-4.68, 1.53, 7.01], [-2.34, 6.57, 6.83], [-4.68, 0.03, 9.37], [-2.34, 4.99, 9.4], [-4.68, 3.33, 9.37], [-2.34, 3.31, 11.77], [-4.68, 1.65, 11.77], [-2.34, 0.0, 11.77], [-4.68, 0.0, 14.11], [-2.34, 4.96, 14.11], [-4.68, 3.31, 14.11], [-2.34, 3.31, 16.44], [-4.68, 1.65, 16.44], [-2.34, 0.0, 16.44], [-4.68, 0.0, 18.78], [-2.34, 4.96, 18.78], [-4.68, 3.31, 18.78], [-2.34, 3.31, 21.12], [-4.68, 1.65, 21.12], [-2.34, 0.0, 21.12], [-4.68, 0.0, 23.46], [-2.34, 4.96, 23.46], [-4.68, 3.31, 23.46], [-2.36, 3.29, 25.78], [-4.71, 1.68, 25.81], [-2.38, 0.02, 25.8], [-5.16, 6.4, 28.08], [-2.43, 4.95, 28.0], [-4.49, 3.14, 28.24], [-11.7, 3.33, 7.04], [-0.0, 1.53, 7.01], [-11.7, 6.57, 6.83], [-14.04, 0.03, 9.37], [-11.7, 4.99, 9.4], [-0.0, 3.33, 9.37], [-11.7, 3.31, 11.77], [0.0, 1.65, 11.77], [-11.7, 0.0, 11.77], [-14.04, 0.0, 14.11], [-11.7, 4.96, 14.11], [-14.04, 3.31, 14.11], [-11.7, 3.31, 16.44], [-14.04, 1.65, 16.44], [-11.7, 0.0, 16.44], [-14.04, 0.0, 18.78], [-11.7, 4.96, 18.78], [-14.04, 3.31, 18.78], [-11.7, 3.31, 21.12], [-14.04, 1.65, 21.12], [-11.7, 0.0, 21.12], [-14.04, 0.0, 23.46], [-11.7, 4.96, 23.46], [-14.04, 3.31, 23.46], [-11.68, 3.29, 25.78], [-14.04, 1.64, 25.86], [-11.66, 0.02, 25.8], [-0.0, 6.57, 28.2], [-11.61, 4.95, 28.0], [-14.04, 3.47, 28.08], [-7.01, 0.23, 41.14], [-3.5, 1.48, 41.15], [-7.02, 2.93, 40.06], [-3.51, 5.42, 40.07], [-1.75, 0.86, 38.95], [-5.26, 0.86, 38.95], [-7.01, 5.33, 38.1], [-3.5, 3.0, 38.1], [-7.02, 1.89, 36.86], [-3.51, 6.44, 36.86], [-7.02, 6.61, 34.55], [-3.59, 1.78, 34.69], [-7.02, 2.77, 33.32], [-3.52, 5.31, 33.49], [-1.98, 0.93, 32.53], [-5.08, 0.79, 32.44], [-7.02, 5.26, 31.56], [-3.6, 3.07, 31.56], [-7.02, 1.4, 30.01], [-3.23, 0.1, 30.18], [0.01, 0.23, 41.14], [-10.52, 1.48, 41.15], [0.0, 2.93, 40.06], [-10.53, 5.42, 40.07], [-8.77, 0.86, 38.95], [-12.28, 0.86, 38.95], [0.01, 5.33, 38.1], [-10.52, 3.0, 38.1], [0.0, 1.89, 36.86], [-10.53, 6.44, 36.86], [0.0, 0.08, 34.6], [-10.45, 1.78, 34.69], [-0.0, 2.95, 33.52], [-10.52, 5.31, 33.49], [-8.96, 0.79, 32.44], [-12.05, 0.92, 32.53], [-0.0, 5.47, 31.69], [-10.44, 3.07, 31.56], [0.0, 1.86, 30.42], [-10.81, 0.1, 30.18]], "largest_force_eV_per_A": 0.032}, "notes_on_the_results": {"warnings": ["r²SCAN all but closes ErAuSn's gap, so its edges are less sure.", "The Fermi level has reached r²SCAN's own conduction band, whose carriers hold it back, so the barriers are less sure. The edges are read just behind the relaxed atoms.", "A negative barrier's size isn't reliable, since the edges were corrected after the charge had settled, and the k-mesh misses the band's extremum. It means that there is little or no barrier, and that the other is about the gap."]}, "run_times": ["structure search with the learned potential PET-MAD and D3 (130 atoms): 237 s on 16 vCPUs (AMD EPYC).", "r²SCAN+rVV10 potentials and edges of a bulk crystal in our DFT code (3 atoms): 11 s on 16 vCPUs (AMD EPYC).", "HSE06 band edges of a bulk crystal in our DFT code (3 atoms): 78 s on 16 vCPUs (Intel Xeon).", "r²SCAN+rVV10 relaxation of a slab in our DFT code, 3 runs (40 to 130 atoms): 80 to 608 s each on 16 vCPUs (AMD EPYC).", "r²SCAN+rVV10 single point of a slab in our DFT code, 3 runs (40 to 130 atoms): 58 to 303 s each on 16 vCPUs (AMD EPYC)."]}